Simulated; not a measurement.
{"material": "P6₃/mmc SrIn₂P₂(0001) on R-3c AlF₃(01-12)", "family": "junctions of semiconductors and insulators", "design": {"substrate": "AlF3", "film": "SrIn2P2", "fit": 1}, "method": "One abrupt interface between two stoichiometric slabs in vacuum, at 0 K, with the film strained to the substrate. Indices are on the axes of each space group's standard setting. Each crystal was relaxed beforehand in r²SCAN+rVV10 in VASP. The learned potential PET-MAD ranked its faces and endings, and with D3 chose the arrangement, and but for magnetic metals and some other magnets set the film's thinning and inner displacements and each slab's far face, which DFT holds as they are. r²SCAN+rVV10 in our DFT code (PAW, 480 eV, dipole correction) relaxed up to 6 Å on each side of the interface, and the same atoms of each slab alone, for up to three pairs of endings. The values are those of the pair with the highest work of separation less the cost of its two cuts, which is the potential's less what the bare slabs gain in DFT. Band edges are those of the unstrained bulk crystals in HSE06, plus any spin–orbit shift from r²SCAN in VASP, lined up by the atoms' potentials in each slab's middle, and followed to the interface along any field there.", "check_against_measurements": {"summary": "The valence offsets were compared with published measurements on 103 pairs, whatever face was measured, and the conduction offsets on 40, many of them derived from measured gaps. They were 0.91 and 0.93 eV off (root mean square). Half of the valence offsets were within 0.38 eV, but 19 missed by over 1 eV, and the worst by 3.9 eV. Sorted afterwards, those with a face that is said to be made neutral by a partly filled plane, or with a warning of a field, did no better than predicting no change, and those with a gap of over 6 eV were about 1.2 eV off. The work and the dipole are unchecked. About a fifth of the library was added after this comparison: most of its magnets, ordered alloys and semimetals, every crystal of over 24 atoms, and those with Pr, Nd or a noble gas.", "properties": {"valence offset": {"bar": "missed, with a mean error in a change of 0.92 eV, against a bar of 0.35 and 1.76 for predicting no change", "least_change_taken_as_resolved": "0.95 eV"}, "conduction offset": {"bar": "missed, with a mean error in a change of 0.70 eV, against a bar of 0.35 and 1.42 for predicting no change", "least_change_taken_as_resolved": "0.95 eV"}}}, "known_limit": "Our DFT code often warns that a k-mesh, which is shifted off Γ, lacks the crystal's symmetry. For 107 bulk crystals with that warning, the HSE06 gaps were within 0.1 eV of VASP's. Its effect on the slabs is untested.", "warnings": ["Nothing tests how far the two crystals would react in time, or whether this interface could be grown. Other faces, endings or oxygen contents can give very different values."], "caution": "Some of these results are doubtful; see the notes after them.", "substrate": {"formula": "AlF3", "space_group": "R-3c", "lattice_lengths_A": [4.795, 4.795, 12.48], "face": "(01-12)", "cells_in_the_ending": 1, "outer_planes_before_relaxing": "F, F₂ at 1.4 Å, Al₂ at 1.7 Å, F₂ at 2.1 Å (the cut goes through a plane of F₂, and leaves it partly filled, with F)", "on_the_relaxed_bare_face": "each element's outermost atom lies at a depth of 0.0 Å for F and 1.6 Å for Al", "hse06_gap_eV": 10.75, "r2scan_rvv10_gap_without_spin_orbit_coupling_eV": 9.22, "spin_orbit_coupling_included": false, "bare_ionisation_energy_eV": 13.55, "bare_electron_affinity_eV": 2.81}, "film": {"formula": "SrIn2P2", "space_group": "P6_3/mmc", "lattice_lengths_A": [4.108, 4.108, 17.88], "face": "(0001)", "cells_in_the_ending": 1, "outer_planes_before_relaxing": "In, P at 1.1 Å", "on_the_relaxed_bare_face": "each element's outermost atom lies at a depth of 0.0 Å for In, 1.6 Å for P and 3.7 Å for Sr", "note": "The lattice lengths are the unstrained crystal's, and the bare levels the strained film's.", "hse06_gap_eV": 1.0, "r2scan_rvv10_gap_without_spin_orbit_coupling_eV": 0.78, "spin_orbit_coupling_included": true, "bare_ionisation_energy_eV": 4.53, "bare_electron_affinity_eV": 3.52}, "fit": "5 cells of SrIn₂P₂(0001) on 3 of AlF₃(01-12), with [1-100] along [20-2-1], in 71.9 Å² and 219 atoms; the film is strained by +2.0% and −3.6% in the plane and +0.6% along its normal", "values": {"valence_offset_eV": 7.28, "conduction_offset_eV": -2.47, "work_of_separation_J_per_m2": 0.82, "shortest_distance_across_A": 2.16, "interface_dipole_eV": -1.75, "alignment": "straddling (type I), with the lower conduction edge in SrIn₂P₂ and the higher valence edge in SrIn₂P₂"}, "standard_errors": {}, "definitions": {"valence_offset_eV": "The film's valence edge less the substrate's.", "conduction_offset_eV": "The film's conduction edge less the substrate's.", "work_of_separation_J_per_m2": "The energy to part the interface into two relaxed slabs, with the film still strained.", "shortest_distance_across_A": "The shortest distance between an atom of the substrate and one of the film.", "interface_dipole_eV": "How far joining raises the film's levels against the substrate's, from where a common vacuum level puts them."}, "search": ["the learned potential PET-MAD, with D3's dispersion, relaxed 32 placings, and has a work of separation of 0.87 J/m² for this one", "AlF₃ ends, before relaxing and in one cell of its face, in F, F₂ at 1.4 Å, Al₂ at 1.7 Å, F₂ at 2.1 Å (the cut goes through a plane of F₂, and leaves it partly filled, with F)", "SrIn₂P₂ ends, before relaxing and in one cell of its face, in In, P at 1.1 Å"], "other_endings": [], "bonding": "shortest distance across 2.16 Å (In–F, the film's atom first); contacts within 1.17 times their covalent radii and 0.7 Å of both atoms' shortest: In–F 2.8 per nm² at 2.16–2.18 Å, In–Al 2.8 per nm² at 2.87–2.94 Å", "structure": {"cell_A": [[4.795, 4.997, 0.0], [-9.59, 4.997, 0.0], [0.0, 0.0, 60.48]], "symbols": "F F F Al Al F F F F F F Al Al F F F F F F Al Al F F F F F F Al Al F F F F F F Al Al F F F F F F Al Al F F F F F F Al Al F F F F F F Al Al F F F F F F Al Al F F F F F F Al Al F F F F F F Al Al F F F F F F Al Al F F F F F F Al Al F F F F F F Al Al F F F F F F Al Al F F F F F F Al Al F F F F F F Al Al F F F F F F Al Al F F F In P Sr P In In P Sr P In In P Sr P In In P Sr P In In P Sr P In In P Sr P In In P Sr P In In P Sr P In In P Sr P In In P Sr P In In P Sr P In In P Sr P In In P Sr P In In P Sr P In In P Sr P In", "substrate_atoms": 144, "positions_from_the_learned_potential_A": [[-0.48, 6.12, 6.84], [-3.28, 7.04, 8.22], [-8.48, 4.5, 8.16], [0.03, 5.98, 8.42], [-2.4, 8.46, 8.77], [-6.16, 4.88, 8.88], [-0.94, 7.48, 8.93], [-2.94, 8.39, 10.41], [-4.33, 5.88, 10.27], [-5.76, 4.3, 11.71], [-1.44, 6.81, 11.71], [-2.39, 8.29, 12.11], [0.01, 5.79, 12.03], [-3.84, 7.27, 12.43], [-8.15, 4.77, 12.43], [-0.48, 5.69, 13.81], [-1.91, 8.19, 13.81], [-3.35, 6.61, 15.19], [-3.84, 9.11, 15.19], [-0.0, 5.59, 15.54], [-2.4, 8.09, 15.54], [-6.24, 4.57, 15.89], [-0.96, 7.07, 15.89], [-2.88, 7.99, 17.27], [-4.31, 5.49, 17.27], [-5.75, 3.91, 18.65], [-1.44, 6.41, 18.65], [-2.4, 7.89, 19.0], [-0.0, 5.39, 19.0], [-3.84, 6.87, 19.34], [-8.15, 4.38, 19.34], [-0.48, 5.29, 20.72], [-1.91, 7.79, 20.72], [-3.34, 6.19, 22.12], [-3.85, 8.69, 22.13], [0.02, 5.19, 22.38], [-2.39, 7.68, 22.44], [-6.23, 4.17, 22.82], [-0.93, 6.66, 22.82], [-2.85, 7.56, 24.19], [-4.34, 5.11, 24.23], [-5.72, 3.5, 25.61], [-1.45, 5.92, 25.48], [-2.36, 7.46, 25.91], [-4.82, 5.01, 25.96], [-3.83, 6.48, 26.28], [-3.28, 8.97, 26.22], [-1.78, 7.18, 27.58], [-5.28, 6.12, 6.84], [1.52, 2.05, 8.22], [1.11, 4.5, 8.16], [-4.76, 5.98, 8.42], [2.39, 3.46, 8.77], [3.43, 4.88, 8.88], [-5.74, 7.48, 8.93], [1.85, 3.39, 10.41], [0.47, 0.88, 10.27], [3.83, 4.3, 11.71], [-6.24, 6.81, 11.71], [2.4, 3.29, 12.11], [-4.79, 5.79, 12.03], [0.96, 2.27, 12.43], [1.44, 4.77, 12.43], [-5.28, 5.69, 13.81], [2.88, 3.19, 13.81], [1.44, 1.61, 15.19], [0.96, 4.11, 15.19], [-4.8, 5.59, 15.54], [2.4, 3.09, 15.54], [3.35, 4.57, 15.89], [-5.75, 7.07, 15.89], [1.91, 2.99, 17.27], [-9.11, 5.49, 17.27], [-5.75, 8.91, 18.65], [-6.24, 6.41, 18.65], [2.4, 2.89, 19.0], [-4.8, 5.39, 19.0], [0.96, 1.88, 19.34], [1.44, 4.38, 19.34], [-5.28, 5.29, 20.72], [-6.71, 7.79, 20.72], [-8.14, 6.19, 22.16], [0.95, 3.68, 22.08], [-4.8, 5.19, 22.45], [2.4, 2.69, 22.45], [3.34, 4.18, 22.82], [-5.75, 6.68, 22.84], [1.92, 2.64, 24.24], [-9.14, 5.09, 24.21], [-5.78, 8.53, 25.7], [-6.27, 6.04, 25.68], [2.35, 2.53, 25.99], [-9.55, 4.98, 25.94], [0.9, 1.52, 26.29], [1.32, 4.04, 26.35], [-6.96, 7.59, 27.75], [-0.48, 1.12, 6.84], [-3.28, 2.05, 8.22], [-3.69, 4.5, 8.16], [0.03, 0.99, 8.42], [-2.4, 3.46, 8.77], [-1.37, 4.88, 8.88], [-0.94, 2.48, 8.93], [-2.94, 3.39, 10.41], [0.47, 5.88, 10.27], [-0.96, 4.3, 11.71], [-1.44, 1.81, 11.71], [-2.39, 3.29, 12.11], [0.01, 0.79, 12.03], [-3.84, 2.27, 12.43], [-3.35, 4.77, 12.43], [-0.48, 0.69, 13.81], [-1.91, 3.19, 13.81], [1.44, 6.61, 15.19], [-3.84, 4.11, 15.19], [-0.0, 0.59, 15.54], [-2.4, 3.09, 15.54], [-1.44, 4.57, 15.89], [-0.96, 2.07, 15.89], [-2.88, 2.99, 17.27], [0.48, 5.49, 17.27], [-0.96, 3.91, 18.65], [-1.44, 1.41, 18.65], [-2.4, 2.89, 19.0], [-0.0, 0.4, 19.0], [0.96, 6.87, 19.34], [-3.35, 4.38, 19.34], [-0.48, 0.3, 20.72], [-1.91, 2.8, 20.72], [1.47, 6.21, 22.08], [-3.82, 3.71, 22.16], [-0.0, 0.18, 22.44], [-2.38, 2.69, 22.45], [-1.41, 4.17, 22.86], [-0.95, 1.68, 22.84], [-2.86, 2.57, 24.24], [0.62, 5.07, 24.08], [-0.98, 3.53, 25.74], [-1.48, 0.97, 25.7], [-2.46, 2.46, 25.98], [0.01, 4.99, 25.67], [0.83, 6.43, 26.31], [-3.39, 3.96, 26.36], [-2.06, 2.3, 27.69], [-7.68, 6.19, 53.64], [-5.44, 5.47, 52.42], [-7.04, 3.78, 50.49], [-7.68, 6.07, 48.49], [-5.44, 5.38, 47.34], [-5.44, 5.37, 44.56], [-7.68, 6.07, 43.42], [-7.04, 3.75, 41.46], [-5.44, 5.43, 39.5], [-7.68, 6.13, 38.35], [-7.68, 6.14, 35.57], [-5.44, 5.44, 34.43], [-7.07, 3.75, 32.44], [-7.65, 5.95, 30.54], [-5.47, 5.34, 28.88], [-0.97, 4.19, 53.64], [1.27, 3.47, 52.42], [-0.33, 1.78, 50.49], [-0.97, 4.08, 48.49], [1.27, 3.38, 47.34], [1.27, 3.37, 44.56], [-0.97, 4.07, 43.42], [-0.33, 1.76, 41.46], [1.27, 3.43, 39.5], [-0.97, 4.13, 38.35], [-0.97, 4.14, 35.57], [1.27, 3.44, 34.43], [-0.28, 1.71, 32.52], [-0.86, 4.12, 30.24], [1.47, 3.21, 29.59], [2.87, 5.19, 53.64], [-4.48, 9.47, 52.42], [-6.08, 7.77, 50.49], [2.87, 5.08, 48.49], [-4.48, 9.37, 47.34], [-4.48, 9.37, 44.56], [2.87, 5.07, 43.42], [-6.08, 7.75, 41.46], [-4.49, 9.43, 39.5], [2.87, 5.13, 38.35], [2.87, 5.14, 35.57], [-4.49, 9.44, 34.43], [-6.06, 7.72, 32.49], [2.91, 5.04, 30.58], [-4.56, 9.5, 28.93], [-3.85, 7.19, 53.64], [-1.61, 6.47, 52.42], [-3.2, 4.77, 50.49], [-3.84, 7.07, 48.49], [-1.6, 6.38, 47.34], [-1.61, 6.37, 44.56], [-3.84, 7.07, 43.42], [-3.2, 4.75, 41.46], [-1.61, 6.43, 39.5], [-3.85, 7.13, 38.35], [-3.85, 7.14, 35.57], [-1.61, 6.44, 34.43], [-3.25, 4.79, 32.47], [-3.99, 7.08, 30.43], [-1.73, 6.49, 29.63], [-4.81, 3.19, 53.64], [-2.57, 2.47, 52.42], [0.63, 5.77, 50.49], [-4.8, 3.08, 48.49], [-2.56, 2.38, 47.34], [-2.56, 2.37, 44.56], [-4.8, 3.07, 43.42], [0.63, 5.75, 41.46], [-2.57, 2.44, 39.5], [-4.81, 3.13, 38.35], [-4.81, 3.14, 35.57], [-2.57, 2.44, 34.43], [0.62, 5.74, 32.56], [-4.8, 3.1, 30.51], [-2.56, 2.33, 29.75]], "relaxed_positions_A": [[-0.48, 6.12, 6.84], [-3.28, 7.04, 8.22], [-8.48, 4.5, 8.16], [0.03, 5.98, 8.42], [-2.4, 8.46, 8.77], [-6.16, 4.88, 8.88], [-0.94, 7.48, 8.93], [-2.94, 8.39, 10.41], [-4.33, 5.88, 10.27], [-5.76, 4.3, 11.71], [-1.44, 6.81, 11.71], [-2.39, 8.29, 12.11], [0.01, 5.79, 12.03], [-3.84, 7.27, 12.43], [-8.15, 4.77, 12.43], [-0.48, 5.69, 13.81], [-1.91, 8.19, 13.81], [-3.35, 6.61, 15.19], [-3.84, 9.11, 15.19], [0.0, 5.59, 15.54], [-2.4, 8.09, 15.54], [-6.24, 4.57, 15.89], [-0.96, 7.07, 15.89], [-2.88, 7.99, 17.27], [-4.31, 5.49, 17.27], [-5.75, 3.91, 18.65], [-1.44, 6.41, 18.65], [-2.4, 7.89, 19.0], [0.0, 5.39, 19.0], [-3.84, 6.87, 19.34], [-8.15, 4.38, 19.34], [-0.48, 5.29, 20.72], [-1.91, 7.79, 20.72], [-3.34, 6.19, 22.11], [-3.84, 8.7, 22.13], [0.02, 5.19, 22.39], [-2.39, 7.68, 22.46], [-6.24, 4.17, 22.8], [-0.93, 6.66, 22.79], [-2.85, 7.55, 24.18], [-4.33, 5.07, 24.22], [-5.71, 3.46, 25.59], [-1.43, 5.92, 25.49], [-2.37, 7.44, 25.92], [-4.86, 5.0, 25.99], [-3.84, 6.47, 26.24], [-3.28, 8.95, 26.22], [-1.81, 7.17, 27.56], [-5.28, 6.12, 6.84], [1.52, 2.05, 8.22], [1.11, 4.5, 8.16], [-4.76, 5.98, 8.42], [2.39, 3.46, 8.77], [3.43, 4.88, 8.88], [-5.74, 7.48, 8.93], [1.85, 3.39, 10.41], [0.47, 0.88, 10.27], [3.83, 4.3, 11.71], [-6.24, 6.81, 11.71], [2.4, 3.29, 12.11], [-4.79, 5.79, 12.03], [0.96, 2.27, 12.43], [1.44, 4.77, 12.43], [-5.28, 5.69, 13.81], [2.88, 3.19, 13.81], [1.44, 1.61, 15.19], [0.96, 4.11, 15.19], [-4.8, 5.59, 15.54], [2.4, 3.09, 15.54], [3.35, 4.57, 15.89], [-5.75, 7.07, 15.89], [1.91, 2.99, 17.27], [-9.11, 5.49, 17.27], [-5.75, 8.91, 18.65], [-6.24, 6.41, 18.65], [2.4, 2.89, 19.0], [-4.8, 5.39, 19.0], [0.96, 1.88, 19.34], [1.44, 4.38, 19.34], [-5.28, 5.29, 20.72], [-6.71, 7.79, 20.72], [-8.14, 6.2, 22.12], [0.95, 3.7, 22.05], [-4.79, 5.19, 22.48], [2.4, 2.69, 22.45], [3.34, 4.19, 22.79], [-5.75, 6.68, 22.81], [1.91, 2.64, 24.18], [-9.12, 5.13, 24.22], [-5.73, 8.54, 25.54], [-6.26, 6.02, 25.5], [2.42, 2.52, 25.92], [-9.56, 4.98, 26.02], [0.96, 1.51, 26.24], [1.4, 4.03, 26.23], [-6.71, 7.53, 27.59], [-0.48, 1.12, 6.84], [-3.28, 2.05, 8.22], [-3.69, 4.5, 8.16], [0.03, 0.99, 8.42], [-2.4, 3.46, 8.77], [-1.37, 4.88, 8.88], [-0.94, 2.48, 8.93], [-2.94, 3.39, 10.41], [0.47, 5.88, 10.27], [-0.96, 4.3, 11.71], [-1.44, 1.81, 11.71], [-2.39, 3.29, 12.11], [0.01, 0.79, 12.03], [-3.84, 2.27, 12.43], [-3.35, 4.77, 12.43], [-0.48, 0.69, 13.81], [-1.91, 3.19, 13.81], [1.44, 6.61, 15.19], [-3.84, 4.11, 15.19], [0.0, 0.59, 15.54], [-2.4, 3.09, 15.54], [-1.44, 4.57, 15.89], [-0.96, 2.07, 15.89], [-2.88, 2.99, 17.27], [0.48, 5.49, 17.27], [-0.96, 3.91, 18.65], [-1.44, 1.41, 18.65], [-2.4, 2.89, 19.0], [0.0, 0.4, 19.0], [0.96, 6.87, 19.34], [-3.35, 4.38, 19.34], [-0.48, 0.3, 20.72], [-1.91, 2.8, 20.72], [1.46, 6.22, 22.08], [-3.82, 3.71, 22.14], [0.01, 0.19, 22.48], [-2.38, 2.7, 22.47], [-1.41, 4.18, 22.83], [-0.94, 1.69, 22.81], [-2.85, 2.59, 24.24], [0.59, 5.08, 24.09], [-0.96, 3.54, 25.73], [-1.45, 1.01, 25.69], [-2.44, 2.48, 26.0], [0.04, 4.99, 25.71], [0.85, 6.43, 26.31], [-3.42, 3.96, 26.34], [-2.05, 2.39, 27.7], [-7.94, 6.31, 53.54], [-5.7, 5.59, 52.32], [-7.29, 3.9, 50.38], [-7.93, 6.2, 48.39], [-5.69, 5.5, 47.24], [-5.69, 5.49, 44.46], [-7.93, 6.19, 43.31], [-7.29, 3.88, 41.35], [-5.7, 5.56, 39.39], [-7.94, 6.25, 38.25], [-7.94, 6.26, 35.47], [-5.7, 5.56, 34.32], [-7.35, 3.9, 32.3], [-7.89, 6.12, 30.31], [-5.67, 5.46, 28.78], [-1.22, 4.31, 53.54], [1.02, 3.6, 52.32], [-0.58, 1.9, 50.38], [-1.22, 4.2, 48.39], [1.02, 3.5, 47.24], [1.02, 3.49, 44.46], [-1.22, 4.19, 43.31], [-0.58, 1.88, 41.35], [1.02, 3.56, 39.39], [-1.22, 4.25, 38.25], [-1.22, 4.26, 35.47], [1.02, 3.56, 34.32], [-0.51, 1.83, 32.37], [-1.2, 4.24, 30.41], [1.08, 3.41, 29.25], [2.61, 5.31, 53.54], [-4.74, 9.59, 52.32], [-6.33, 7.89, 50.38], [2.62, 5.2, 48.39], [-4.73, 9.5, 47.24], [-4.74, 9.49, 44.46], [2.62, 5.19, 43.31], [-6.34, 7.87, 41.35], [-4.74, 9.55, 39.39], [2.61, 5.25, 38.25], [2.61, 5.26, 35.47], [-4.74, 9.56, 34.32], [-6.33, 7.83, 32.32], [2.64, 5.13, 30.46], [-4.82, 9.62, 28.87], [-4.1, 7.31, 53.54], [-1.86, 6.59, 52.32], [-3.46, 4.9, 50.38], [-4.1, 7.2, 48.39], [-1.86, 6.5, 47.24], [-1.86, 6.49, 44.46], [-4.1, 7.19, 43.31], [-3.46, 4.88, 41.35], [-1.86, 6.55, 39.39], [-4.1, 7.25, 38.25], [-4.1, 7.26, 35.47], [-1.86, 6.56, 34.32], [-3.53, 4.91, 32.41], [-4.25, 7.23, 30.26], [-1.95, 6.55, 29.65], [-5.06, 3.31, 53.54], [-2.82, 2.6, 52.32], [0.38, 5.9, 50.38], [-5.06, 3.2, 48.39], [-2.82, 2.5, 47.24], [-2.82, 2.49, 44.46], [-5.06, 3.19, 43.31], [0.38, 5.88, 41.35], [-2.82, 2.56, 39.39], [-5.06, 3.25, 38.25], [-5.06, 3.26, 35.47], [-2.82, 2.56, 34.32], [0.39, 5.84, 32.46], [-5.06, 3.22, 30.44], [-2.82, 2.43, 29.72]], "largest_force_eV_per_A": 0.169}, "notes_on_the_results": {"warnings": ["AlF₃'s bare levels, and so the dipole, are those of its partly filled plane, and may be far from a real surface's. So may the line-up, where the crystals hardly bond.", "The slab of SrIn₂P₂ carries a field, by which its levels are put 0.24 eV lower at the interface than in its middle. The values are less sure for that.", "Alone, the slab of SrIn₂P₂ has states deep in its gap, as a face that isn't fully reconstructed does. Its bare levels, the dipole and the work may therefore be far from a real surface's, and so may the line-up where the crystals hardly bond.", "The joined cell has next to no gap in r²SCAN, so the offsets depend on how the states there are filled."]}, "run_times": ["structure search with the learned potential PET-MAD and D3 (219 atoms): 1,127 s on 16 vCPUs (AMD EPYC).", "r²SCAN+rVV10 potentials and edges of a bulk crystal in our DFT code, 2 runs (8 to 10 atoms): 7 to 9 s each on 16 vCPUs (AMD EPYC, Intel Xeon).", "HSE06 band edges of a bulk crystal in our DFT code, 2 runs (8 to 10 atoms): 7 to 10 s each on 16 vCPUs (AMD EPYC, Intel Xeon).", "r²SCAN+rVV10 relaxation of a slab in our DFT code, 3 runs (75 to 219 atoms): 163 to 3,220 s each on 16 vCPUs (Intel Xeon).", "r²SCAN+rVV10 single point of a slab in our DFT code, 3 runs (75 to 219 atoms): 114 to 407 s each on 16 vCPUs (Intel Xeon)."]}